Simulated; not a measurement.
{"property": "binding of a point defect to a dislocation", "host": "Ag", "host_structure": "fcc", "dislocation": "1/2⟨110⟩ edge dislocation", "burgers_vector": "1/2⟨110⟩, 2.87 Å long", "line": "⟨112⟩", "glide_plane": "{111}", "defect": "Sn in place of Ag", "series": ["Substitutes for Ag, and its vacancy, at the 1/2⟨110⟩ edge dislocation in Ag, by defect", "Sn in place of Ag at the dislocations of Ag, by dislocation", "Substitutional Sn at the 1/2⟨110⟩ edge dislocation in fcc elements, by host"], "definition": "The defect's energy in the perfect crystal less that at its best place found at the core, each over the same cell without it, so that a positive value means attraction. The defect is defined by the atoms added and removed, and may take any shape.", "cell": "A periodic cell of 744 atoms, 9.9 Å long along the line, has two straight dislocations of opposite sign. Each lies 25 Å from the nearest other, and the cell was strained to cancel its mean normal stresses across the line, which leaves shear stresses of up to 0.5 GPa. Like dislocations repeat every 45 Å on a glide plane, which makes a split or spread core narrower than a lone one. One dislocation takes the defect.", "method": "Plane-wave PAW DFT in our DFT code, at 0 K, with no vibrations or spin–orbit coupling. Every run has a cutoff of 330 eV (the middle of its fade, and below the program's default for many elements), with our DFT code's larger frozen core for Ag, and Gaussian smearing of 0.25 eV. PBEsol relaxed the structures, at its own lattice. The values in r²SCAN and RPBE are single points on those, scaled to each one's own volume. Each supercell's energy follows our DFT code's search for lower electronic states, magnetic ones included. The reference is a perfect supercell of 288 atoms with the same length along the line. Forces are under 0.02 eV/Å, with the atoms over 11 Å across the line from the defect held, on a 1×1×2 k-mesh that is shifted by a quarter step. Half-shifted meshes of 2×2×6 and 3×3×6 in the two cells, run from the same moments with no new search, change PBEsol's binding by +0.02 eV, which is added to each method's value. They also decide between places within 0.08 eV.", "search": "At the core the learned potential PET-MAD made 39 relaxations, from unlike sites and from random leaps. DFT relaxed 6 structures: the lowest of those and some sites picked for their strain or bonding. The perfect crystal was searched likewise, with 1 in DFT.", "known_errors": "This kind of calculation narrowly missed its check against measurements. r²SCAN gave 9 of 13 bindings within a factor of 1.5 (median error 18%), while H in Al, N in Fe, O in Ta and Ag in Al were 36 to 70% too weak. Differences between like cases had 13 of 16 signs right, but a median error of 53%, where 50% was allowed. That covers only the hosts Al, Fe, Ni, Cu, Ag, Ta and W. In a test with embedded-atom potentials, this cell bound a vacancy 16% more strongly in Al and 26% more strongly in Cu than a cell over twice as wide. In 5 DFT repeats, a line at least half as long again changed the binding by 0.015 eV (3%) on average. In 11 random cases, a search twice as wide and from another seed changed none by over 0.03 eV (3%). On nine bindings in Al, Cu, Mo and W, eight of them in smaller cells, r²SCAN in VASP differed by 0.012 eV (2%) on average, and by at most 0.035 eV (9%). On 27 in Al, Nb and Ta it differed by 0.029 eV (4%) on average, and most for Fe, whose moments differed too: by 0.12 eV (14%) in Ta, and by 0.23 eV in Nb, where our DFT code found no binding. In 58 tests of r²SCAN, PBEsol and RPBE on small cells, these settings gave forces within 0.5% of those at 600 eV with the default cores.", "binding_energy_eV": {"PBEsol": 0.15, "r²SCAN": 0.16, "RPBE": 0.14}, "agreement": "All find attraction. They span 0.02 eV, or 13% of their mean size.", "by_place": {"about": "PBEsol's binding at each unlike place that it relaxed, on the relaxations' mesh, plus the finer meshes' change of the best place's binding. So the other rows can be 0.1 eV off.", "columns": ["x from the core's middle (Å)", "y", "the clean site's volume (% over the crystal's)", "nearest atoms", "binding (eV)"], "rows": [[-4.5, 1.5, 5.6, "13 Ag at 2.82–3.50 Å", 0.15], [-3.0, 1.5, 4.8, "12 Ag at 2.82–3.17 Å", 0.15], [-6.0, 1.6, 5.7, "13 Ag at 2.82–3.37 Å", 0.14], [18.1, -0.4, 0.0, "12 Ag at 2.88–2.91 Å", -0.02, "between the dislocations"], [-5.4, -0.8, -2.0, "11 Ag at 2.76–2.98 Å", -0.03], [-5.5, -3.2, -2.1, "12 Ag at 2.81–2.96 Å", -0.11]]}, "structures_in_PBEsol": {"about": "Of the main states. Atoms are given in Å from the guest, with z along the line, and at the core y normal to {111}. The crystal's nearest neighbours are 2.87 Å apart. A Löwdin charge depends on its basis, and suits only a comparison of the two places.", "clean_core": {"atoms_unlike_the_crystal's_by_common_neighbour_analysis_in_4.96_ang_of_line": {"hcp": 12, "other": 9}}, "at_the_core": {"ang_from_the_core's_middle": 4.8, "side": "away from the extra half-plane (stretched)", "clean_site's_Voronoi_volume_percent_over_the_crystal's": 5.6, "nearest_atoms": "13 Ag at 2.82–3.50 Å", "ang_off_its_site": 0.01, "host_atoms_that_moved_over_0.3_bonds": 0, "Lowdin_charge_e": -0.96, "moment_added_to_the_cell_muB": 0.0, "atoms": ["Sn 0.00 0.00 0.00", "Ag 0.46 -2.43 -1.36", "Ag -1.53 2.33 0.66", "Ag 1.58 2.27 0.71", "Ag -0.91 -2.42 1.22", "Ag -1.59 0.02 2.44", "Ag 1.56 -0.02 -2.47", "Ag 0.01 2.28 -1.83", "Ag 1.59 -0.02 2.56", "Ag -1.62 0.02 -2.59", "Ag 3.12 -0.03 0.06", "Ag -3.16 0.07 -0.13", "Ag 1.83 -2.41 1.08", "Ag -2.28 -2.37 -1.20", "Ag 0.03 2.27 3.16", "Ag 3.07 2.26 -1.77", "Ag 3.20 -2.38 -1.46", "Ag -3.01 2.37 -1.86"]}, "in_the_perfect_crystal": {"nearest_atoms": "12 Ag at 2.90–2.91 Å", "ang_off_its_site": 0.0, "host_atoms_that_moved_over_0.3_bonds": 0, "Lowdin_charge_e": -0.98, "moment_added_to_the_cell_muB": 0.0, "atoms": ["Sn 0.00 0.00 0.00", "Ag -1.45 0.00 -2.51", "Ag 1.45 0.00 2.51", "Ag 1.45 2.37 0.83", "Ag 1.46 0.00 -2.51", "Ag -1.45 -2.37 -0.83", "Ag -1.46 0.00 2.51", "Ag -1.45 2.37 0.83", "Ag 1.45 -2.37 -0.83", "Ag -2.90 0.00 0.00", "Ag 2.91 0.00 0.00", "Ag 0.00 2.37 -1.68", "Ag 0.00 -2.37 1.68", "Ag 0.00 2.35 3.31", "Ag 0.00 -2.35 -3.31", "Ag -2.88 2.35 -1.66", "Ag 2.88 -2.35 1.66", "Ag 2.88 2.35 -1.66", "Ag -2.88 -2.35 1.66"]}}, "run_times": ["PBEsol relaxation of the host alone in the dipole's cell, with a search for lower electronic states, in our DFT code (744 atoms): 207 s on one H200.", "a search of a defect's sites and shapes, with the learned potential PET-MAD, 2 runs (288 to 744 atoms): 109 to 175 s each on 16 vCPUs (AMD EPYC).", "PBEsol relaxation of the defect in the dipole's cell, with a search for lower electronic states, in our DFT code, 6 runs (744 atoms): 201 to 216 s each on one H100.", "PBEsol single point of the host alone in the dipole's cell, on a finer mesh, in our DFT code (744 atoms): 96 s on one H200.", "PBEsol single point of the defect in the dipole's cell, on a finer mesh, in our DFT code, 3 runs (744 atoms): 201 to 203 s each on one H100.", "r²SCAN single point of the defect in the dipole's cell, with a search for lower electronic states, in our DFT code (744 atoms): 307 s on one H100.", "r²SCAN single point of the host alone in the dipole's cell, with a search for lower electronic states, in our DFT code (744 atoms): 300 s on one H100.", "RPBE single point of the defect in the dipole's cell, with a search for lower electronic states, in our DFT code (744 atoms): 200 s on one H100.", "RPBE single point of the host alone in the dipole's cell, with a search for lower electronic states, in our DFT code (744 atoms): 197 s on one H200.", "PBEsol relaxation of the host alone in the perfect supercell, with a search for lower electronic states, in our DFT code (288 atoms): 394 s on 32 vCPUs (AMD EPYC).", "PBEsol relaxation of the defect in the perfect supercell, with a search for lower electronic states, in our DFT code (288 atoms): 30 s on one H100.", "PBEsol single point of the host alone in the perfect supercell, on a finer mesh, in our DFT code (288 atoms): 27 s on one H200.", "PBEsol single point of the defect in the perfect supercell, on a finer mesh, in our DFT code (288 atoms): 27 s on one H100.", "r²SCAN single point of the defect in the perfect supercell, with a search for lower electronic states, in our DFT code (288 atoms): 42 s on one H100.", "r²SCAN single point of the host alone in the perfect supercell, with a search for lower electronic states, in our DFT code (288 atoms): 821 s on 32 vCPUs (AMD EPYC).", "RPBE single point of the defect in the perfect supercell, with a search for lower electronic states, in our DFT code (288 atoms): 27 s on one H100.", "RPBE single point of the host alone in the perfect supercell, with a search for lower electronic states, in our DFT code (288 atoms): 510 s on 32 vCPUs (AMD EPYC)."]}